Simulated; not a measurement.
{"series": "Clusters of 4 atoms on 4H-SiC(0001), with one H on each top Si atom", "what_changes": "the metal", "about": "These values are gathered from the members' own records, and the series may have further members that aren't given here. A pair of members is compared in the methods that have both. The methods disagree on it if two put it in opposite orders, each by more than any stated margin, and it's otherwise too close to tell if one is within that margin. Signs are counted likewise. A percentage is null where the mean size is within the margin. Agreement between methods doesn't show that they're right.", "quantities": [{"quantity": "binding per atom, against lone adatoms, in eV", "methods_and_checks": ["Slab DFT in our DFT code, on the lowest flat and heaped clusters that a search with learned potentials and DFT found. Each semilocal method relaxed those, and any hybrid's or VASP's values are single points. A positive binding is a gain. One that breaks or much stretches a bond of the slab counts as reacted, and is used only where no other was found, or where most clusters react. A cluster is heaped if an atom sits on top of others, or stands over 1.2 Å above one and clearly further from the slab, so an upright one counts. Any other is called flat, and can be tilted, puckered or even three-dimensional. Either may be a saddle. This method missed our own marks against measurements. In r²SCAN+rVV10, dimers' binding on metals had a median error of 47% (0.09 eV; always guessing the measured median gives 34%), too strong in 6 of 14, with the right sign in 10 of 11 changes over 0.1 eV. Lone atoms' binding, nearly all on metals, had a median error of 26% (0.53 eV; always guessing the measured median gives 15%), too strong in 21 of 26, with the right sign in 48 of 62 changes over 0.1 eV. Whether the flat cluster of six is the lower gave the observed wetting in 50 of 59 pairs, and wrongly said 'wets' in 9 and 'does not wet' in 0, while guessing that metals alone are wetted gets 50. No nitride, silica or passivated face was among these. The search can miss a form's lowest cluster, and the slab, its mesh or a sheet's cell can be too small. A search of twice the effort from another seed, on 25 random pairs whose surface mostly stays intact, ended over 0.1 eV lower for 8 of 129 structures and as much higher for 1 (by at most 1.2 eV, or 11% of that one's binding against free atoms). It found 6 forms that the first hadn't, and missed 3. With a denser mesh (and a metal one layer thicker) or a wider sheet, the binding per atom of 12 clusters of four against free atoms moved by at most 0.09 eV (2%). Heaped less flat moved by at most 0.11 eV (10% of its mean size), but for one case whose new search missed the lowest heap, by 2.0 eV."], "members": [{"member": "Ag", "r²SCAN+rVV10": 1.13, "PBEsol": 1.14, "rev-vdW-DF2": 1.11, "HSE06+D3(BJ)": 0.99}, {"member": "Al", "note": "In PBEsol its lone adatom is another, from a wider search. Its own record lists doubts.", "r²SCAN+rVV10": 1.45, "PBEsol": 1.3, "rev-vdW-DF2": 1.28, "HSE06+D3(BJ)": 1.3}, {"member": "Bi", "note": "Its own record lists doubts.", "r²SCAN+rVV10": 1.91, "PBEsol": 2.37, "rev-vdW-DF2": 2.18, "HSE06+D3(BJ)": 1.97}, {"member": "Cu", "note": "A reacted structure lies 1.2 eV lower in r²SCAN+rVV10. In PBEsol its lone adatom is another, from a wider search. Its own record lists doubts.", "r²SCAN+rVV10": 1.33, "PBEsol": 1.02, "rev-vdW-DF2": 1.3, "HSE06+D3(BJ)": 1.24}, {"member": "In", "note": "Its own record lists doubts.", "r²SCAN+rVV10": 1.12, "PBEsol": 1.05, "rev-vdW-DF2": 1.0, "HSE06+D3(BJ)": 1.01}, {"member": "Mg", "note": "Its own record lists doubts.", "r²SCAN+rVV10": 0.42, "PBEsol": 0.44, "rev-vdW-DF2": 0.24, "HSE06+D3(BJ)": 0.25}, {"member": "Sb", "note": "Its own record lists doubts.", "r²SCAN+rVV10": 2.23, "PBEsol": 2.59, "rev-vdW-DF2": 2.36, "HSE06+D3(BJ)": 2.2}, {"member": "Sn", "note": "Its own record lists doubts.", "r²SCAN+rVV10": 1.9, "PBEsol": 2.06, "rev-vdW-DF2": 1.94, "HSE06+D3(BJ)": 1.84}, {"member": "Zn", "note": "Its own record lists doubts.", "r²SCAN+rVV10": 0.35, "PBEsol": 0.38, "rev-vdW-DF2": 0.15, "HSE06+D3(BJ)": 0.13}], "agreement": {"margin": 0.04, "all methods": {"on_each_member's_sign": {"agree": 9, "disagree": 0}, "on_each_pair's_order": {"agree": 31, "disagree": 1, "too_close_to_tell": 4}}, "PBEsol against r²SCAN+rVV10": {"on_each_member's_sign": {"agree": 9, "disagree": 0}, "on_each_pair's_order": {"agree": 32, "disagree": 1, "too_close_to_tell": 3}, "mean_difference": 0.0567, "mean_absolute_difference_as_percent_of_the_mean_size": 13.3, "mean_absolute_difference_in_changes_between_members_as_percent_of_their_mean_size": 36.7}, "rev-vdW-DF2 against r²SCAN+rVV10": {"on_each_member's_sign": {"agree": 9, "disagree": 0}, "on_each_pair's_order": {"agree": 33, "disagree": 0, "too_close_to_tell": 3}, "mean_difference": -0.0311, "mean_absolute_difference_as_percent_of_the_mean_size": 9.8, "mean_absolute_difference_in_changes_between_members_as_percent_of_their_mean_size": 24.0}, "HSE06+D3(BJ) against r²SCAN+rVV10": {"on_each_member's_sign": {"agree": 9, "disagree": 0}, "on_each_pair's_order": {"agree": 34, "disagree": 0, "too_close_to_tell": 2}, "mean_difference": -0.101, "mean_absolute_difference_as_percent_of_the_mean_size": 8.7, "mean_absolute_difference_in_changes_between_members_as_percent_of_their_mean_size": 12.8}}}, {"quantity": "energy per atom over the bulk metal, in eV", "methods_and_checks": ["Slab DFT in our DFT code, on the lowest flat and heaped clusters that a search with learned potentials and DFT found. Each semilocal method relaxed those, and any hybrid's or VASP's values are single points. A positive binding is a gain. One that breaks or much stretches a bond of the slab counts as reacted, and is used only where no other was found, or where most clusters react. A cluster is heaped if an atom sits on top of others, or stands over 1.2 Å above one and clearly further from the slab, so an upright one counts. Any other is called flat, and can be tilted, puckered or even three-dimensional. Either may be a saddle. This method missed our own marks against measurements. In r²SCAN+rVV10, dimers' binding on metals had a median error of 47% (0.09 eV; always guessing the measured median gives 34%), too strong in 6 of 14, with the right sign in 10 of 11 changes over 0.1 eV. Lone atoms' binding, nearly all on metals, had a median error of 26% (0.53 eV; always guessing the measured median gives 15%), too strong in 21 of 26, with the right sign in 48 of 62 changes over 0.1 eV. Whether the flat cluster of six is the lower gave the observed wetting in 50 of 59 pairs, and wrongly said 'wets' in 9 and 'does not wet' in 0, while guessing that metals alone are wetted gets 50. No nitride, silica or passivated face was among these. The search can miss a form's lowest cluster, and the slab, its mesh or a sheet's cell can be too small. A search of twice the effort from another seed, on 25 random pairs whose surface mostly stays intact, ended over 0.1 eV lower for 8 of 129 structures and as much higher for 1 (by at most 1.2 eV, or 11% of that one's binding against free atoms). It found 6 forms that the first hadn't, and missed 3. With a denser mesh (and a metal one layer thicker) or a wider sheet, the binding per atom of 12 clusters of four against free atoms moved by at most 0.09 eV (2%). Heaped less flat moved by at most 0.11 eV (10% of its mean size), but for one case whose new search missed the lowest heap, by 2.0 eV."], "members": [{"member": "Ag", "r²SCAN+rVV10": 1.67, "PBEsol": 1.54, "rev-vdW-DF2": 1.41}, {"member": "Al", "note": "In PBEsol its lone adatom is another, from a wider search. Its own record lists doubts.", "r²SCAN+rVV10": 1.98, "PBEsol": 1.89, "rev-vdW-DF2": 1.66}, {"member": "Cu", "note": "A reacted structure lies 1.2 eV lower in r²SCAN+rVV10. In PBEsol its lone adatom is another, from a wider search. Its own record lists doubts.", "r²SCAN+rVV10": 2.06, "PBEsol": 1.87, "rev-vdW-DF2": 1.79}, {"member": "Mg", "note": "Its own record lists doubts.", "r²SCAN+rVV10": 1.3, "PBEsol": 1.22, "rev-vdW-DF2": 1.01}, {"member": "Zn", "note": "Its own record lists doubts.", "r²SCAN+rVV10": 1.25, "PBEsol": 1.16, "rev-vdW-DF2": 0.86}], "agreement": {"margin": 0.04, "all methods": {"on_each_member's_sign": {"agree": 5, "disagree": 0}, "on_each_pair's_order": {"agree": 9, "disagree": 0, "too_close_to_tell": 1}}, "PBEsol against r²SCAN+rVV10": {"on_each_member's_sign": {"agree": 5, "disagree": 0}, "on_each_pair's_order": {"agree": 9, "disagree": 0, "too_close_to_tell": 1}, "mean_difference": -0.116, "mean_absolute_difference_as_percent_of_the_mean_size": 7.0, "mean_absolute_difference_in_changes_between_members_as_percent_of_their_mean_size": 11.3}, "rev-vdW-DF2 against r²SCAN+rVV10": {"on_each_member's_sign": {"agree": 5, "disagree": 0}, "on_each_pair's_order": {"agree": 10, "disagree": 0}, "mean_difference": -0.306, "mean_absolute_difference_as_percent_of_the_mean_size": 18.5, "mean_absolute_difference_in_changes_between_members_as_percent_of_their_mean_size": 13.5}}}, {"quantity": "heaped less flat, for the whole cluster (positive if flat is lower), in eV", "methods_and_checks": ["Slab DFT in our DFT code, on the lowest flat and heaped clusters that a search with learned potentials and DFT found. Each semilocal method relaxed those, and any hybrid's or VASP's values are single points. A positive binding is a gain. One that breaks or much stretches a bond of the slab counts as reacted, and is used only where no other was found, or where most clusters react. A cluster is heaped if an atom sits on top of others, or stands over 1.2 Å above one and clearly further from the slab, so an upright one counts. Any other is called flat, and can be tilted, puckered or even three-dimensional. Either may be a saddle. This method missed our own marks against measurements. In r²SCAN+rVV10, dimers' binding on metals had a median error of 47% (0.09 eV; always guessing the measured median gives 34%), too strong in 6 of 14, with the right sign in 10 of 11 changes over 0.1 eV. Lone atoms' binding, nearly all on metals, had a median error of 26% (0.53 eV; always guessing the measured median gives 15%), too strong in 21 of 26, with the right sign in 48 of 62 changes over 0.1 eV. Whether the flat cluster of six is the lower gave the observed wetting in 50 of 59 pairs, and wrongly said 'wets' in 9 and 'does not wet' in 0, while guessing that metals alone are wetted gets 50. No nitride, silica or passivated face was among these. The search can miss a form's lowest cluster, and the slab, its mesh or a sheet's cell can be too small. A search of twice the effort from another seed, on 25 random pairs whose surface mostly stays intact, ended over 0.1 eV lower for 8 of 129 structures and as much higher for 1 (by at most 1.2 eV, or 11% of that one's binding against free atoms). It found 6 forms that the first hadn't, and missed 3. With a denser mesh (and a metal one layer thicker) or a wider sheet, the binding per atom of 12 clusters of four against free atoms moved by at most 0.09 eV (2%). Heaped less flat moved by at most 0.11 eV (10% of its mean size), but for one case whose new search missed the lowest heap, by 2.0 eV."], "members": [{"member": "Al", "note": "In PBEsol its lone adatom is another, from a wider search. Its own record lists doubts.", "r²SCAN+rVV10": 0.12, "PBEsol": 0.41, "rev-vdW-DF2": 0.38, "HSE06+D3(BJ)": 0.64}, {"member": "Bi", "note": "Its own record lists doubts.", "r²SCAN+rVV10": -1.51, "PBEsol": -1.87, "rev-vdW-DF2": -1.66, "HSE06+D3(BJ)": -1.55}, {"member": "Cu", "note": "A reacted structure lies 1.2 eV lower in r²SCAN+rVV10. In PBEsol its lone adatom is another, from a wider search. Its own record lists doubts.", "r²SCAN+rVV10": 0.13, "PBEsol": 0.31, "rev-vdW-DF2": -0.32, "HSE06+D3(BJ)": -0.13}, {"member": "In", "note": "Its own record lists doubts.", "r²SCAN+rVV10": 0.41, "PBEsol": 0.41, "rev-vdW-DF2": 0.4, "HSE06+D3(BJ)": 0.72}, {"member": "Mg", "note": "Its own record lists doubts.", "r²SCAN+rVV10": -0.54, "PBEsol": -0.43, "rev-vdW-DF2": -0.3, "HSE06+D3(BJ)": -0.07}, {"member": "Sb", "note": "Its own record lists doubts.", "r²SCAN+rVV10": -1.71, "PBEsol": -1.98, "rev-vdW-DF2": -1.78, "HSE06+D3(BJ)": -1.73}, {"member": "Sn", "note": "Its own record lists doubts.", "r²SCAN+rVV10": 0.23, "PBEsol": 0.11, "HSE06+D3(BJ)": 0.42}, {"member": "Zn", "note": "Its own record lists doubts.", "r²SCAN+rVV10": -0.47, "PBEsol": -0.49, "rev-vdW-DF2": -0.25, "HSE06+D3(BJ)": -0.17}], "agreement": {"margin": 0.05, "all methods": {"on_each_member's_sign": {"agree": 7, "disagree": 1}, "on_each_pair's_order": {"agree": 21, "disagree": 5, "too_close_to_tell": 2}}, "PBEsol against r²SCAN+rVV10": {"on_each_member's_sign": {"agree": 8, "disagree": 0}, "on_each_pair's_order": {"agree": 23, "disagree": 3, "too_close_to_tell": 2}, "mean_difference": -0.0238, "mean_absolute_difference_as_percent_of_the_mean_size": 26.4, "mean_absolute_difference_in_changes_between_members_as_percent_of_their_mean_size": 28.7}, "HSE06+D3(BJ) against r²SCAN+rVV10": {"on_each_member's_sign": {"agree": 7, "disagree": 1}, "on_each_pair's_order": {"agree": 23, "disagree": 3, "too_close_to_tell": 2}, "mean_difference": 0.184, "mean_absolute_difference_as_percent_of_the_mean_size": 41.2, "mean_absolute_difference_in_changes_between_members_as_percent_of_their_mean_size": 34.9}, "rev-vdW-DF2 against r²SCAN+rVV10": {"on_each_member's_sign": {"agree": 6, "disagree": 1}, "on_each_pair's_order": {"agree": 16, "disagree": 1, "too_close_to_tell": 4}, "mean_difference": 0.00571, "mean_absolute_difference_as_percent_of_the_mean_size": 28.6, "mean_absolute_difference_in_changes_between_members_as_percent_of_their_mean_size": 31.1}}}]}